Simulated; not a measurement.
{"title": "Diffusion of Ru through Ta₅N₆, as an interstitial", "series": ["Guests in Ta₅N₆, between the sites", "Ru in conducting nitrides, between the sites"], "method": "Plane-wave PAW DFT in our DFT code, in a neutral periodic cell of the ideal crystal, of fixed size, at 0 K, with no zero-point energy or spin–orbit coupling. The learned potentials PET-MAD-S 1.6 and PET-OMat-S 1.0 proposed starting structures, and give none of the values. r²SCAN relaxed them with quicker settings: a 2×2×1 k-mesh, a smearing of 0.2 eV, coarser grids, larger cores for a host's late metals, and plane waves that fade out around 390 eV. r²SCAN's energies are single points at those structures, on a 7×7×3 mesh (interpolated from a coarser one) with that cutoff at 510 eV and a search for lower electronic and magnetic states, and are extrapolated from a smearing of 0.1 eV to none. PBEsol, RPBE and optB86b-vdW gave single points on the coarse mesh, with spin only where r²SCAN has moments and with those structures stretched to each one's own lattice, and take r²SCAN's correction for the mesh. HSE06 did likewise at r²SCAN's lattice, for r²SCAN's lowest form and highest saddle alone, though a hybrid on so coarse a mesh is unreliable in a conductor. Tantalum has 13 valence electrons.", "search": "As the barrier was high, each potential led a search of its own. In the one that is kept, the potential found 53 forms and tried 241 paths between them. Over both, r²SCAN made 61 relaxations, screened the saddles that could matter by single points, and made 39 climbing-image elastic bands, from bent starts. No saddle's vibrations were calculated. The search lets the guest push out a host atom that stays near, but adds no other defect to the ideal crystal. This is diffusion through the perfect lattice, while in a real film grain boundaries are often much faster.", "definitions": "The migration barrier is the highest saddle of the lowest path found on which the guest can travel without end, over the defect's lowest form. The highest saddle over the guest's own element is the solution energy plus the barrier. The guest comes from hexagonal close-packed Ru. A relaxation volume is by how much the defect would swell the crystal at a fixed shape (which the bulk modulus also assumes), and directions are on the conventional cell's three axes.", "known_errors": "Interstitials' barriers in compounds haven't been checked against measurements. In tests, a final mesh 1.6 times as dense moved 9 barriers by 0.01 eV on average (0.4% of their size, and 0.03 eV at most), and 21 vacancies' formation energies by 0.03 eV on average (1.4% of their size, and 0.13 eV at most). Cells of twice the size moved 14 barriers by 0.09 eV on average (3.0% of their size, and 0.39 eV at most), and 12 vacancies' formation energies by 0.07 eV on average (2.3% of their size, and 0.29 eV at most). VASP in our DFT code's place moved 7 barriers by 0.01 eV on average (0.3% of their size, and 0.02 eV at most), and 4 vacancies' formation energies by 0.01 eV on average (0.3% of their size, and 0.02 eV at most). The search can miss a lower path or form. Of 53 routes that a test searched again, twice as hard and with other potentials, 4 ended with a saddle or a resting form over 0.1 eV lower, and 2 with one that much higher, by up to 23% of the barrier. ", "doubts": ["Some of these results are doubtful; see the notes after them."], "host": {"name": "Ta₅N₆", "structure": "Nb₅N₆ type, with ordered metal vacancies", "space_group": "P6_3/mcm (193)", "r²SCAN lattice constants, Å": [5.186, 5.186, 10.42], "r²SCAN bulk modulus, GPa": 306, "supercell": "176 sites, at least 10.37 Å from their images", "formation energy, eV per atom": {"r²SCAN": -1.3, "PBEsol": -1.31, "RPBE": -0.93, "optB86b-vdW": -1.3}, "r²SCAN mean Bader charges, e": {"Ta": 2.05, "N": -1.71}}, "values": {"migration barrier, eV": {"r²SCAN": 3.24, "PBEsol": 3.48, "RPBE": 2.83, "optB86b-vdW": 3.3, "HSE06": 3.28}, "solution energy, eV": {"r²SCAN": 4.25, "PBEsol": 4.11, "RPBE": 4.45, "optB86b-vdW": 4.07}, "highest saddle over the guest's own element, eV": {"r²SCAN": 7.49, "PBEsol": 7.6, "RPBE": 7.28, "optB86b-vdW": 7.37}, "directions": "That barrier is for travel within the (0 0 1) plane or any equivalent.", "migration barrier in all three dimensions (an upper bound), eV": {"r²SCAN": 4.67, "PBEsol": 5.25, "RPBE": 4.25, "optB86b-vdW": 4.91}, "agreement": "r²SCAN, PBEsol, RPBE and optB86b-vdW put the migration barrier from 2.83 to 3.48 eV, a spread of 20% of r²SCAN's value."}, "rates": {"about": "Each is log₁₀ of a rate in s⁻¹, as ν exp(−E/kT) with that functional's energy. ν is 2.4 THz, the frequency in a sine-shaped well of the limiting hop's r²SCAN height, length and mass. That leaves out the entropy and the number of equivalent hops, which can add two or more decades, and an error of 0.1 eV is 0.75 decades at 400 °C.", "one interstitial's passages over the highest saddle": {"100 °C": {"r²SCAN": -31.4, "PBEsol": -34.7, "RPBE": -25.9, "optB86b-vdW": -32.2}, "400 °C": {"r²SCAN": -11.9, "PBEsol": -13.7, "RPBE": -8.8, "optB86b-vdW": -12.3}, "800 °C": {"r²SCAN": -2.9, "PBEsol": -4.0, "RPBE": -0.9, "optB86b-vdW": -3.1}}}, "the lowest form, in r²SCAN": {"form": "The guest lies off the sites, 2.03 Å from the nearest.", "guest's nearest atoms' distances, Å": {"N": [2.11, 2.12, 2.17, 2.18, 2.24, 2.24]}, "guest's Bader charge, e": 0.83, "guest's Bader volume, Å³": 11.9, "guest's moment, μB": 0.0, "relaxation volume, Å³": 6.6, "atoms around the guest (x y z from it, Å)": "N 0.86 1.30 1.42; N -0.90 1.35 -1.36; N 1.73 -0.21 -1.28; N -1.76 -0.23 1.27; N 0.84 -1.67 1.23; N -0.87 -1.66 -1.22; Ta 0.07 2.76 0.00; Ta 2.50 1.34 -0.02; Ta -2.62 1.32 0.03; Ta -0.86 1.25 2.71; Ta 0.83 1.27 -2.70; Ta -1.70 -0.19 -2.67; Ta 1.68 -0.22 2.69; Ta 0.84 -1.66 -2.65; Ta -0.86 -1.68 2.65; Ta -2.72 -1.78 -0.02; Ta 2.73 -1.77 0.02; Ta 0.00 -3.31 0.00; N -1.69 2.70 1.31"}, "the highest saddle, in r²SCAN": {"on a hop in which": "an atom of Ta moves 2.64 Å and the guest moves 2.45 Å", "guest's nearest atoms' distances, Å": {"N": [1.95, 1.97, 2.18]}, "guest's Bader charge, e": 0.37, "guest's Bader volume, Å³": 13.6, "guest's moment, μB": 0.0, "relaxation volume, Å³": 16.1, "atoms around the guest (x y z from it, Å)": "N 0.26 1.43 1.30; N 1.15 -0.22 -1.59; N 0.24 -1.73 1.31; Ta -2.54 0.19 -0.30; Ta 1.95 -1.78 -0.13; N -1.64 -1.49 -1.44; Ta -0.63 2.58 -0.15; N -1.60 1.40 -1.65; N -2.30 -0.32 1.50; Ta 1.16 -0.15 2.55; Ta -0.58 -2.95 -0.17; Ta 0.26 1.34 -2.80; N 2.90 -0.26 1.18; Ta -1.49 1.32 2.57; Ta 0.20 -1.66 -2.85; N 1.03 2.92 -1.43; Ta -1.45 -1.76 2.64"}, "path": {"about": "Energies here are r²SCAN's with the quicker settings, over form A, which is the lowest with the final ones. These hops can be repeated without end in this periodic cell, if perhaps not in an endless crystal, and each round advances the guest by 2.59 Å along [1 0 0] on average.", "forms": {"A": {"energy, eV": 0.0, "form": "The guest lies off the sites, 2.03 Å from the nearest."}, "B": {"energy, eV": 0.2, "form": "The guest is on a site of Ta, 0.09 Å from its centre. An atom of Ta (3.2 Å from the guest) lies off the sites, 2.15 Å from an atom of N."}, "C": {"energy, eV": 1.22, "form": "The guest lies off the sites, 1.82 Å from the nearest. Empty or shared site: Ta (5.4 Å from the guest). An atom of Ta (4.5 Å from the guest) lies off the sites, 2.14 Å from an atom of N."}, "D": {"energy, eV": 1.34, "form": "The guest is on a site of Ta, 0.05 Å from its centre. Empty or shared site: Ta (2.9 Å from the guest). An atom of Ta (2.8 Å from the guest) lies off the sites, 2.02 Å from an atom of N. An atom of Ta (2.8 Å from the guest) lies off the sites, 2.02 Å from an atom of N."}}, "hops": [{"from": "B", "to": "C", "in which": "an atom of Ta moves 2.66 Å and the guest moves 2.36 Å", "top, eV": 2.81}, {"from": "C", "to": "D", "in which": "an atom of Ta moves 2.64 Å and the guest moves 2.45 Å", "top, eV": 3.36}, {"from": "D", "to": "D", "in which": "the guest moves 2.9 Å", "top, eV": 3.07}, {"from": "D", "to": "C", "in which": "an atom of Ta moves 2.64 Å and the guest moves 2.45 Å", "top, eV": 3.36}, {"from": "C", "to": "B", "in which": "an atom of Ta moves 2.66 Å and the guest moves 2.36 Å", "top, eV": 2.81}]}, "notes_on_the_results": {"doubts": ["In r²SCAN this ideal crystal would gain by forming vacancies at any chemical potentials, so a real one probably differs from it, and nothing is given for an equilibrium.", "The search stopped with hops still untried that might give a lower path."]}, "run_times": ["r²SCAN relaxation of the perfect supercell, in our DFT code (176 atoms): 78 s on 16 vCPUs (AMD EPYC).", "r²SCAN single points at the full cutoff, on the fine mesh with a search for lower electronic states, and on the coarse mesh, in our DFT code (176 atoms): 936 s on 32 vCPUs (Intel Xeon).", "single points in PBEsol, RPBE, optB86b-vdW, in our DFT code (176 atoms): 136 s on 8 vCPUs (AMD EPYC).", "relaxations of a reference crystal or molecule in each functional, in our DFT code, 8 runs (1 to 22 atoms): 5 to 45 s each on 8 vCPUs (AMD EPYC).", "a search for forms and paths with the learned potential PET-MAD-S 1.6, which only proposes structures (177 atoms): 8,873 s on 8 vCPUs (AMD EPYC).", "a stretch of the search for the lowest path, which is many r²SCAN relaxations and elastic bands, in our DFT code, 21 runs (177 atoms): 3 to 7,964 s each on 16 vCPUs (AMD EPYC, Intel Xeon).", "a search for forms and paths with the learned potential PET-OMat-S 1.0, which only proposes structures (177 atoms): 7,154 s on 8 vCPUs (AMD EPYC).", "a stretch of the search for the lowest path, which is many r²SCAN relaxations and elastic bands, in our DFT code (177 atoms): 323 s on one H100.", "r²SCAN single points at the full cutoff, on the fine mesh with a search for lower electronic states, and on the coarse mesh, in our DFT code, 5 runs (177 atoms): 39 to 47 s each on one H100.", "single points in PBEsol, RPBE, optB86b-vdW, in our DFT code (177 atoms): 88 s on one H100.", "single points in HSE06, in our DFT code (177 atoms): 62 s on one H100."]}